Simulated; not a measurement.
{"formula": "MgGaN", "space_group": "P4/nmm", "property": "plasma frequency and Fermi velocity", "method": {"name": "r²SCAN", "program": "The DFT code and BoltzTraP2 26.3.1", "known_error": "In our tests on 28 metals, its plasma frequencies missed the measured ones by 13% in the median and were mostly too high, most of all in the magnets Fe and FeSn, at 1.7 and 2.6 times the measured."}, "notes": ["BoltzTraP2 interpolated the bands from 654 irreducible k-points. The sums over the Fermi surface are at 300 K, without spin–orbit coupling. The plasma frequency is Drude's, unscreened. All electrons are taken to have one mean free path λ, which isn't calculated. Correlations that make electrons heavier are left out."], "structure": {"origin_choice": 2, "cell": {"a": 3.176, "c": 7.443}, "sites": [["Mg", "2c", 0.25, 0.25, 0.1271], ["Ga", "2c", 0.25, 0.25, 0.5909], ["N", "2c", 0.25, 0.25, 0.8401]], "relaxed_in": "r²SCAN", "starting_structure": "a guess, made by putting other elements into another crystal's structure, and relaxing or resizing it with learned potentials"}, "values": {"plasma_frequency_eV": 6.18, "rms_fermi_velocity_1e5_m_per_s": 14.6, "resistivity_times_mean_free_path_1e-16_ohm_m2": 18.9, "lowest_plasma_frequency_eV": 0.81, "highest_plasma_frequency_eV": 7.55, "resistivity_times_mean_free_path_along_best_axis_1e-16_ohm_m2": 12.7, "resistivity_times_mean_free_path_along_worst_axis_1e-16_ohm_m2": null}, "ground_state": {"method": "r²SCAN", "program": "dft", "energy_above_hull_meV_per_atom": 70, "magnetic_order": "none"}, "notes_on_the_results": {"notes": ["The plasma frequency is 7.55 eV in the ab plane and 0.81 along c, with a root mean square of 6.18.", "The resistivity times λ is 12.7 × 10⁻¹⁶ Ω m² in the ab plane and 1000 along c, with a harmonic mean of 18.9. A product of over 999 isn't given as a value, since it is only rough, and the k-mesh's noise can make it far too low."]}, "run_times": {"this_property": ["r²SCAN single point with band energies, 4 runs (6 atoms, 576 k-points): from 8 s (bands at 105 k-points) to 12 s (bands at 320 k-points) on 4 vCPUs (AMD EPYC), summing to 41 s.", "r²SCAN single point with band energies (6 atoms, 576 k-points, bands at 654 k-points): 9 s on 16 vCPUs (AMD EPYC).", "BoltzTraP2, band interpolation and Boltzmann transport, 3 runs (6 atoms, 3 bands): from 8 s (654 irreducible k-points) to 9 s (252 irreducible k-points) on 4 vCPUs (Intel Xeon), summing to 26 s.", "Together these used 6.9 vCPU-minutes."]}}